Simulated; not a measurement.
{"material": "LiCu2Ge", "structure_type": "space group Fm-3m", "space_group": "Fm-3m (225)", "method": "Plane-wave PAW DFT, on a perfect, fully ordered crystal. r²SCAN, PBEsol and RPBE each relaxed it at 0 K within its space group, and searched its primitive cell for a lower electronic or magnetic state. Each keeps its own lattice. The main method is r²SCAN, whose lattice and moments any further method takes, with no such search. Spin–orbit coupling is left out unless it's named. The values are thermal means at 295 K over the interpolated bands' Fermi surface, of both spins. ρλ is the resistivity times the mean free path if every state has the same path, and at equal specularity and reflection a lower one usually means that walls and grain boundaries cost less. Its mean is that of the mean conductivity. The ballistic conductance is per area of the named plane. Sheets are counted in the double-zone scheme where the space group sticks bands together. These values have no lab check of their own.", "conventional_cell_by_method": {"r²SCAN": {"a_A": 5.8325}, "PBEsol": {"a_A": 5.8055}, "RPBE": {"a_A": 5.9798}}, "primitive_cell_in_r²SCAN": {"vectors_A": [[0.0, 2.9163, 2.9163], [2.9163, 0.0, 2.9163], [2.9163, 2.9163, 0.0]], "fractional_sites": [["Li", 0.0, 0.0, 0.0], ["Cu", 0.25, 0.25, 0.25], ["Cu", 0.75, 0.75, 0.75], ["Ge", 0.5, 0.5, 0.5]]}, "by_method": {"r²SCAN": {"rho_lambda_1e-16_ohm_m2": 9.34, "ballistic_conductance_1e15_S_m2": {"(001)": 0.812, "(110)": 0.792, "(111)": 0.808, "mean over all planes": 0.803}, "area_of_both_spins_per_A2": 32.7, "mean_speed_1e5_m_s": 11.4, "states_per_eV_and_atom": 0.225}, "PBEsol": {"rho_lambda_1e-16_ohm_m2": 9.22, "ballistic_conductance_1e15_S_m2": {"(001)": 0.825, "(110)": 0.802, "(111)": 0.816, "mean over all planes": 0.813}, "area_of_both_spins_per_A2": 33.2, "mean_speed_1e5_m_s": 11.1, "states_per_eV_and_atom": 0.23}, "RPBE": {"rho_lambda_1e-16_ohm_m2": 9.86, "ballistic_conductance_1e15_S_m2": {"(001)": 0.775, "(110)": 0.749, "(111)": 0.762, "mean over all planes": 0.761}, "area_of_both_spins_per_A2": 31.0, "mean_speed_1e5_m_s": 10.5, "states_per_eV_and_atom": 0.248}, "r²SCAN with spin–orbit coupling": {"rho_lambda_1e-16_ohm_m2": 9.33, "ballistic_conductance_1e15_S_m2": {"(001)": 0.814, "(110)": 0.793, "(111)": 0.809, "mean over all planes": 0.804}, "area_of_both_spins_per_A2": 32.8, "mean_speed_1e5_m_s": 11.3, "states_per_eV_and_atom": 0.226}, "LAK": {"rho_lambda_1e-16_ohm_m2": 9.41, "ballistic_conductance_1e15_S_m2": {"(001)": 0.801, "(110)": 0.787, "(111)": 0.806, "mean over all planes": 0.797}, "area_of_both_spins_per_A2": 32.5, "mean_speed_1e5_m_s": 11.3, "states_per_eV_and_atom": 0.225}, "TASK": {"rho_lambda_1e-16_ohm_m2": 9.38, "ballistic_conductance_1e15_S_m2": {"(001)": 0.806, "(110)": 0.788, "(111)": 0.806, "mean over all planes": 0.799}, "area_of_both_spins_per_A2": 32.6, "mean_speed_1e5_m_s": 11.8, "states_per_eV_and_atom": 0.217}, "HSE06": {"rho_lambda_1e-16_ohm_m2": 9.42, "ballistic_conductance_1e15_S_m2": {"(001)": 0.802, "(110)": 0.785, "(111)": 0.803, "mean over all planes": 0.796}, "area_of_both_spins_per_A2": 32.4, "mean_speed_1e5_m_s": 13.2, "states_per_eV_and_atom": 0.192}}, "mean_rho_lambda": {"range_across_methods_as_percent_of_their_mean": 6.7, "over_copper's_in_the_same_functional": {"r²SCAN": 1.42, "PBEsol": 1.41, "RPBE": 1.42, "r²SCAN with spin–orbit coupling": 1.42, "LAK": 1.43, "TASK": 1.43, "HSE06": 1.43}}, "sheets_in_r²SCAN_at_0_K_with_at_least_1_percent_of_the_area": [{"copies": 1, "form": "open", "percent_of_the_area": 52.0, "mean_speed_1e5_m_s": 10.3}, {"copies": 1, "form": "open", "percent_of_the_area": 39.0, "mean_speed_1e5_m_s": 12.2}, {"copies": 1, "form": "closed, around holes", "percent_of_the_area": 8.5, "mean_speed_1e5_m_s": 13.8}], "percent_of_the_projected_states_within_0.1_eV_of_the_Fermi_level_in_r²SCAN": {"Li s": 1, "Li p": 2, "Cu s": 7, "Cu p": 8, "Cu d": 27, "Ge s": 4, "Ge p": 51}, "run_times": ["r²SCAN relaxation of the crystal, with a search for lower electronic states, in the DFT code (4 atoms): 18 s on 32 vCPUs (AMD EPYC).", "PBEsol relaxation of the crystal, with a search for lower electronic states, in the DFT code (4 atoms): 20 s on 32 vCPUs (Intel Xeon).", "RPBE relaxation of the crystal, with a search for lower electronic states, in the DFT code (4 atoms): 15 s on 32 vCPUs (AMD EPYC).", "r²SCAN Fermi surface, in the DFT code (4 atoms): 10 s on 16 vCPUs (AMD EPYC 9755).", "PBEsol Fermi surface, in the DFT code (4 atoms): 7 s on 16 vCPUs (AMD EPYC).", "RPBE Fermi surface, in the DFT code (4 atoms): 8 s on 16 vCPUs (AMD EPYC).", "r²SCAN with spin–orbit coupling Fermi surface, in the DFT code (4 atoms): 16 s on 16 vCPUs (Intel Xeon 6975P-C).", "LAK Fermi surface, in the DFT code (4 atoms): 11 s on 16 vCPUs (Intel Xeon 6975P-C).", "TASK Fermi surface, in the DFT code (4 atoms): 8 s on 16 vCPUs (Intel Xeon 6975P-C).", "HSE06 Fermi surface, in the DFT code (4 atoms): 21 s on 16 vCPUs (Intel Xeon Platinum 8488C)."]}